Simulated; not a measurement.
{"title": "Diffusion of Mo through Ta₅N₆, as an interstitial", "series": ["Guests in Ta₅N₆, between the sites", "Mo in conducting nitrides, between the sites"], "method": "Plane-wave PAW DFT in our DFT code, in a neutral periodic cell of the ideal crystal, of fixed size, at 0 K, with no zero-point energy or spin–orbit coupling. The learned potentials PET-MAD-S 1.6 and PET-OMat-S 1.0 proposed starting structures, and give none of the values. r²SCAN relaxed them with quicker settings: a 2×2×1 k-mesh, a smearing of 0.2 eV, coarser grids, larger cores for a host's late metals, and plane waves that fade out around 390 eV. r²SCAN's energies are single points at those structures, on a 7×7×3 mesh (interpolated from a coarser one) with that cutoff at 510 eV and a search for lower electronic and magnetic states, and are extrapolated from a smearing of 0.1 eV to none. PBEsol, RPBE and optB86b-vdW gave single points on the coarse mesh, with spin only where r²SCAN has moments and with those structures stretched to each one's own lattice, and take r²SCAN's correction for the mesh. Tantalum has 13 valence electrons. ", "search": "As the barrier was high, each potential led a search of its own. In the one that is kept, the potential found 44 forms and tried 195 paths between them. Over both, r²SCAN made 47 relaxations, screened the saddles that could matter by single points, and made 27 climbing-image elastic bands, from bent starts. No saddle's vibrations were calculated. The search lets the guest push out a host atom that stays near, but adds no other defect to the ideal crystal. This is diffusion through the perfect lattice, while in a real film grain boundaries are often much faster.", "definitions": "The migration barrier is the highest saddle of the lowest path found on which the guest can travel without end, over the defect's lowest form. The highest saddle over the guest's own element is the solution energy plus the barrier. The guest comes from body-centred cubic Mo. A relaxation volume is by how much the defect would swell the crystal at a fixed shape (which the bulk modulus also assumes), and directions are on the conventional cell's three axes.", "known_errors": "Interstitials' barriers in compounds haven't been checked against measurements. In tests, a final mesh 1.6 times as dense moved 9 barriers by 0.01 eV on average (0.4% of their size, and 0.03 eV at most), and 21 vacancies' formation energies by 0.03 eV on average (1.4% of their size, and 0.13 eV at most). Cells of twice the size moved 14 barriers by 0.09 eV on average (3.0% of their size, and 0.39 eV at most), and 12 vacancies' formation energies by 0.07 eV on average (2.3% of their size, and 0.29 eV at most). VASP in our DFT code's place moved 7 barriers by 0.01 eV on average (0.3% of their size, and 0.02 eV at most), and 4 vacancies' formation energies by 0.01 eV on average (0.3% of their size, and 0.02 eV at most). The search can miss a lower path or form. Of 53 routes that a test searched again, twice as hard and with other potentials, 4 ended with a saddle or a resting form over 0.1 eV lower, and 2 with one that much higher, by up to 23% of the barrier. ", "host": {"name": "Ta₅N₆", "structure": "Nb₅N₆ type, with ordered metal vacancies", "space_group": "P6_3/mcm (193)", "r²SCAN lattice constants, Å": [5.186, 5.186, 10.42], "r²SCAN bulk modulus, GPa": 306, "supercell": "176 sites, at least 10.37 Å from their images", "formation energy, eV per atom": {"r²SCAN": -1.3, "PBEsol": -1.31, "RPBE": -0.93, "optB86b-vdW": -1.3}, "r²SCAN mean Bader charges, e": {"Ta": 2.05, "N": -1.71}}, "values": {"migration barrier, eV": {"r²SCAN": 3.96, "PBEsol": 4.18, "RPBE": 3.72, "optB86b-vdW": 4.05}, "solution energy, eV": {"r²SCAN": 2.66, "PBEsol": 2.45, "RPBE": 2.9, "optB86b-vdW": 2.44}, "highest saddle over the guest's own element, eV": {"r²SCAN": 6.61, "PBEsol": 6.63, "RPBE": 6.62, "optB86b-vdW": 6.48}, "directions": "That barrier is for travel within the (0 0 1) plane or any equivalent.", "migration barrier in all three dimensions (an upper bound), eV": {"r²SCAN": 6.69, "PBEsol": 6.69, "RPBE": 6.19, "optB86b-vdW": 6.55}, "agreement": "r²SCAN, PBEsol, RPBE and optB86b-vdW put the migration barrier from 3.72 to 4.18 eV, a spread of 12% of r²SCAN's value."}, "rates": {"about": "Each is log₁₀ of a rate in s⁻¹, as ν exp(−E/kT) with that functional's energy. ν is 4.4 THz, the frequency in a sine-shaped well of the limiting hop's r²SCAN height, length and mass. That leaves out the entropy and the number of equivalent hops, which can add two or more decades, and an error of 0.1 eV is 0.75 decades at 400 °C.", "one interstitial's passages over the highest saddle": {"100 °C": {"r²SCAN": -40.8, "PBEsol": -43.9, "RPBE": -37.7, "optB86b-vdW": -42.0}, "400 °C": {"r²SCAN": -17.0, "PBEsol": -18.7, "RPBE": -15.2, "optB86b-vdW": -17.7}, "800 °C": {"r²SCAN": -5.9, "PBEsol": -7.0, "RPBE": -4.8, "optB86b-vdW": -6.4}}}, "the lowest form, in r²SCAN": {"form": "The guest lies off the sites, 2.0 Å from the nearest.", "guest's nearest atoms' distances, Å": {"N": [2.13, 2.15, 2.16, 2.26, 2.27, 2.31], "Ta": [2.69, 2.72]}, "guest's Bader charge, e": 1.18, "guest's Bader volume, Å³": 11.7, "guest's moment, μB": 0.0, "relaxation volume, Å³": 7.7, "atoms around the guest (x y z from it, Å)": "N 1.57 -0.01 1.44; N 0.61 1.50 -1.41; N 0.61 -1.54 -1.39; N -1.10 1.49 1.28; N -1.10 -1.52 1.28; N -1.96 -0.02 -1.22; Ta 2.25 1.48 0.00; Ta 2.27 -1.49 0.00; Ta -0.16 2.94 0.03; Ta -0.18 -3.00 0.04; Ta 1.44 -0.02 -2.72; Ta 0.63 1.46 2.73; Ta 0.63 -1.48 2.73; Ta -1.11 1.45 -2.68; Ta -1.11 -1.49 -2.67; Ta -1.91 -0.01 2.66; Ta -2.97 1.56 -0.01; Ta -2.98 -1.59 -0.01; N 3.11 -0.02 -1.33"}, "the highest saddle, in r²SCAN": {"on a hop in which": "the guest moves 3.1 Å", "guest's nearest atoms' distances, Å": {"N": [1.96, 1.99, 2.34, 2.39, 2.53]}, "guest's Bader charge, e": 1.37, "guest's Bader volume, Å³": 13.1, "guest's moment, μB": 1.38, "relaxation volume, Å³": 12.3, "atoms around the guest (x y z from it, Å)": "N -0.52 0.88 -1.68; N 0.62 -1.05 1.57; N 0.46 1.98 1.16; N -2.01 0.53 1.17; N 2.03 -0.75 -1.30; N -0.45 -2.24 -1.26; Ta -1.44 2.18 -0.12; Ta -0.38 0.52 2.67; Ta 1.41 -2.39 0.00; Ta 0.35 -0.77 -2.75; N 2.15 2.18 -1.42; N 3.10 0.63 1.27; N -2.10 -2.45 1.34; N -3.09 -0.75 -1.45"}, "path": {"about": "Energies here are r²SCAN's with the quicker settings, over form A, which is the lowest with the final ones. These hops can be repeated without end in this periodic cell, if perhaps not in an endless crystal, and each round advances the guest by 5.19 Å along [1 1 0] on average.", "forms": {"A": {"energy, eV": 0.0, "form": "The guest lies off the sites, 2.0 Å from the nearest."}, "B": {"energy, eV": 0.35, "form": "The guest lies off the sites, 2.02 Å from the nearest. Empty or shared sites: Ta (3.0 Å from the guest), Ta (3.0 Å from the guest). An atom of Ta (5.1 Å from the guest) lies off the sites, 2.15 Å from an atom of N. An atom of Ta (5.2 Å from the guest) lies off the sites, 2.15 Å from an atom of N."}, "C": {"energy, eV": 0.85, "form": "The guest is on a site of Ta, 0.24 Å from its centre. Empty or shared site: Ta (5.7 Å from the guest). An atom of Ta (2.7 Å from the guest) lies off the sites, 2.17 Å from an atom of N. An atom of Ta (3.2 Å from the guest) lies off the sites, 2.12 Å from an atom of N."}, "D": {"energy, eV": 1.61, "form": "The guest is on a site of Ta, 0.31 Å from its centre. Empty or shared sites: Ta (5.0 Å from the guest), Ta (5.7 Å from the guest). An atom of Ta (2.7 Å from the guest) lies off the sites, 2.07 Å from an atom of N. An atom of Ta (3.2 Å from the guest) lies off the sites, 1.95 Å from an atom of N. An atom of Ta (3.3 Å from the guest) lies off the sites, 2.13 Å from an atom of N."}, "E": {"energy, eV": 1.64, "form": "The guest is on a site of Ta, 0.31 Å from its centre. Empty or shared sites: Ta (5.0 Å from the guest), Ta (5.8 Å from the guest). An atom of Ta (2.7 Å from the guest) lies off the sites, 2.16 Å from an atom of N. An atom of Ta (3.0 Å from the guest) lies off the sites, 2.02 Å from an atom of N. An atom of Ta (3.5 Å from the guest) lies off the sites, 1.95 Å from an atom of N."}}, "hops": [{"from": "B", "to": "C", "in which": "the guest moves 3.1 Å", "top, eV": 4.03}, {"from": "C", "to": "D", "in which": "an atom of Ta moves 2.56 Å", "top, eV": 3.79}, {"from": "D", "to": "E", "in which": "the guest moves 0.46 Å", "top, eV": 1.7}, {"from": "E", "to": "D", "in which": "the guest moves 0.61 Å", "top, eV": 1.7}, {"from": "D", "to": "C", "in which": "an atom of Ta moves 2.56 Å", "top, eV": 3.79}, {"from": "C", "to": "B", "in which": "the guest moves 3.1 Å", "top, eV": 4.03}, {"from": "B", "to": "B", "in which": "the guest moves 0.44 Å", "top, eV": 0.58}]}, "notes_on_the_results": {"doubts": ["In r²SCAN this ideal crystal would gain by forming vacancies at any chemical potentials, so a real one probably differs from it, and nothing is given for an equilibrium."]}, "run_times": ["r²SCAN relaxation of the perfect supercell, in our DFT code (176 atoms): 78 s on 16 vCPUs (AMD EPYC).", "r²SCAN single points at the full cutoff, on the fine mesh with a search for lower electronic states, and on the coarse mesh, in our DFT code (176 atoms): 936 s on 32 vCPUs (Intel Xeon).", "single points in PBEsol, RPBE, optB86b-vdW, in our DFT code (176 atoms): 136 s on 8 vCPUs (AMD EPYC).", "relaxations of a reference crystal or molecule in each functional, in our DFT code, 8 runs (1 to 22 atoms): 5 to 45 s each on 8 vCPUs (AMD EPYC).", "a search for forms and paths with the learned potential PET-MAD-S 1.6, which only proposes structures (177 atoms): 7,503 s on 8 vCPUs (AMD EPYC).", "a stretch of the search for the lowest path, which is many r²SCAN relaxations and elastic bands, in our DFT code, 21 runs (177 atoms): 3 to 7,502 s each on 16 vCPUs (AMD EPYC, Intel Xeon).", "a search for forms and paths with the learned potential PET-OMat-S 1.0, which only proposes structures (177 atoms): 4,584 s on 8 vCPUs (AMD EPYC).", "a stretch of the search for the lowest path, which is many r²SCAN relaxations and elastic bands, in our DFT code (177 atoms): 477 s on one H100.", "r²SCAN single points at the full cutoff, on the fine mesh with a search for lower electronic states, and on the coarse mesh, in our DFT code, 5 runs (177 atoms): 36 to 78 s each on one H100.", "single points in PBEsol, RPBE, optB86b-vdW, in our DFT code (177 atoms): 78 s on one H100.", "single points in HSE06, in our DFT code (177 atoms): 104 s on one H100."]}